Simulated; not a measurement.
{"title": "Ordered monolayers of R–COOH (R = octyl) on bare RuO₂(110)", "method": "Plane-wave PAW DFT in VASP 6.6.1, at 0 K with no vibrations. rev-vdW-DF2 relaxed the structures, and r²SCAN+rVV10, optB88-vdW and BEEF-vdW are single points on those. The three vdW-DFs use VASP's recommended PAW datasets at 500 eV, and r²SCAN+rVV10 harder ones at 600 eV. The single points have real-space projectors, a dipole correction and on a metal a finer mesh of k-points than the relaxations. Smearing is Gaussian, of 0.15 eV on a metal and otherwise 0.03, and energies are extrapolated to none. At each density, rigid molecules with extended chains were packed from random starts, the learned potential PET-MAD-S with D3 relaxed and varied the best of those, and DFT relaxed the lowest few. The free molecule is the lowest of up to four conformers, with its chain extended. A second search on the potential began from the lowest arrangements of the heads and their protons that it had found with ethyl tails. Where a layer seemed to lie too high it had a further start, which was built from a like layer with another tail or on a like face, or came from a longer search on the potential.", "known_errors": "This kind of calculation missed our marks against measured monolayers, each of which was compared at its measured density, or else at the one with the lowest energy per molecule. For 33 layers the change of work function was off by 0.5 to 0.6 eV (69 to 87%, by the functional), mostly too negative, which is about as poor as guessing one value. Only 8 of those were measured from a clean face, and there rev-vdW-DF2 was off by 0.4 eV (56%). The tilts of 22 were off by 23° (109%), mostly too large. The thicknesses of 13 were off by 18%, and the densities of 18 by 19%, both mostly too small. The energies are unchecked. A second, harder search of 55 random layers found a packing over 0.1 eV lower for 3 of them, by up to 0.3 eV (16%). It moved their changes of work function, which depend strongly on the packing, by about 0.14 eV (12%) on average, and by up to 1.6 eV. Finer k-points moved 16 layers' energies by at most 0.02 eV (0.3% on average). The layer is a perfect crystal with at most three molecules in its cell, on a flat face. So small a cell can space the heads unevenly, which overstates a layer's crowding. A real layer has disordered chains, domains and pinholes, and may rebuild the face, as thiolates do on Cu, Ag and Au by binding adatoms. The search started from the stated form of the head, with acidic protons free to move, so another form may be lower. No barrier to forming the layer, or to its falling apart, was calculated. The energies leave out the entropy that a gas loses on binding, and any solvent, so they don't by themselves say which density forms. ", "face": {"name": "bare RuO₂(110)", "made": "The slab was cut from the bulk crystal, with 3 trilayers. The lowest is held at the bulk's places. It keeps the lattice constants of r²SCAN+rVV10, and was relaxed again in each layer's own cell.", "caveat": "This slab's lowest state is magnetic in r²SCAN+rVV10, and more weakly so in RPBE, which wasn't checked against a measurement. The values here are with no spin."}, "molecule": {"formula": "C₉H₁₈O₂", "smiles": "OC(=O)CCCCCCCC", "R": "octyl"}, "equation": "R–COOH → RCOO* + H*", "notation": "* marks what is on the face, and a negative energy is downhill from the clean face and the gas. The H* is on one of the face's anions. A tilt is from the face's normal, and the thickness runs from the clean face's highest atom to each molecule's highest, both other than H, and is averaged over the cell's molecules. The change of work function is that of the vacuum level over the face, against that under the slab.", "layers": [{"molecules_per_nm²": 5.1, "area_per_molecule_Å²": 19.6, "molecules_in_the_cell": 2, "k_points": "7×7", "energy_of_the_equation_per_molecule_eV": {"rev-vdW-DF2": -2.4, "r²SCAN+rVV10": -2.52, "optB88-vdW": -2.78, "BEEF-vdW": -1.93}, "energy_per_area_in_rev-vdW-DF2_eV_per_nm²": -12.3, "change_of_work_function_eV": {"rev-vdW-DF2": -1.3, "r²SCAN+rVV10": -1.2, "optB88-vdW": -1.27, "BEEF-vdW": -1.19}, "work_function_of_the_clean_slab_eV": {"rev-vdW-DF2": 5.7, "r²SCAN+rVV10": 5.61, "optB88-vdW": 5.75, "BEEF-vdW": 5.78}, "tilt_of_each_tail_degrees": [29, 29], "thickness_Å": 11.2, "gauche_bonds_within_the_cell's_tails": 0, "each_molecule's_bonds_to_the_face_Å": ["O–Ru 2.07, O–Ru 2.09", "none"], "packings_relaxed_with_the_potential": 479, "DFT's_other_packings_above_it_eV_per_molecule": [0.15, 0.36, 0.42], "doubts": ["Some of these results are doubtful; see the notes after them."], "notes_on_the_results": {"doubts": ["Not every molecule has a bond to the face, going by distances.", "Protons moved as it relaxed. In each cell the molecules have given 1 to the face, where by the equation they give 2. The values are of the relaxed structure.", "A run with spin in rev-vdW-DF2, on the relaxations' k-points, kept 0.9 μB a cell, which the values leave out."]}}, {"molecules_per_nm²": 3.4, "area_per_molecule_Å²": 29.4, "molecules_in_the_cell": 2, "k_points": "5×6", "energy_of_the_equation_per_molecule_eV": {"rev-vdW-DF2": -2.92, "r²SCAN+rVV10": -3.11, "optB88-vdW": -3.29, "BEEF-vdW": -2.42}, "energy_per_area_in_rev-vdW-DF2_eV_per_nm²": -9.9, "change_of_work_function_eV": {"rev-vdW-DF2": -0.85, "r²SCAN+rVV10": -0.75, "optB88-vdW": -0.83, "BEEF-vdW": -0.73}, "work_function_of_the_clean_slab_eV": {"rev-vdW-DF2": 5.68, "r²SCAN+rVV10": 5.61, "optB88-vdW": 5.76, "BEEF-vdW": 5.79}, "tilt_of_each_tail_degrees": [54, 55], "thickness_Å": 7.8, "gauche_bonds_within_the_cell's_tails": 0, "each_molecule's_bonds_to_the_face_Å": ["O–Ru 2.08", "O–Ru 2.08, O–Ru 2.08"], "packings_relaxed_with_the_potential": 476, "DFT's_other_packings_above_it_eV_per_molecule": [0.03, 0.06], "doubts": ["Some of these results are doubtful; see the notes after them."], "notes_on_the_results": {"doubts": ["A run with spin in rev-vdW-DF2, on the relaxations' k-points, kept 1.8 μB a cell, which the values leave out."]}}, {"molecules_per_nm²": 2.55, "area_per_molecule_Å²": 39.2, "molecules_in_the_cell": 1, "k_points": "7×7", "energy_of_the_equation_per_molecule_eV": {"rev-vdW-DF2": -3.29, "r²SCAN+rVV10": -3.52, "optB88-vdW": -3.64, "BEEF-vdW": -2.77}, "energy_per_area_in_rev-vdW-DF2_eV_per_nm²": -8.4, "change_of_work_function_eV": {"rev-vdW-DF2": -0.94, "r²SCAN+rVV10": -0.86, "optB88-vdW": -0.91, "BEEF-vdW": -0.82}, "work_function_of_the_clean_slab_eV": {"rev-vdW-DF2": 5.7, "r²SCAN+rVV10": 5.61, "optB88-vdW": 5.75, "BEEF-vdW": 5.78}, "tilt_of_each_tail_degrees": [62], "thickness_Å": 6.5, "gauche_bonds_within_the_cell's_tails": 1, "each_molecule's_bonds_to_the_face_Å": ["O–Ru 2.08, O–Ru 2.11"], "packings_relaxed_with_the_potential": 218, "DFT's_other_packings_above_it_eV_per_molecule": [0.07, 0.07, 0.1], "doubts": ["Some of these results are doubtful; see the notes after them."], "notes_on_the_results": {"doubts": ["A run with spin in rev-vdW-DF2, on the relaxations' k-points, kept 1.2 μB a cell, which the values leave out."]}}], "between_the_densities": {"molecules_per_nm²_with_the_lowest_energy_per_molecule": {"rev-vdW-DF2": 2.55, "r²SCAN+rVV10": 2.55, "optB88-vdW": 2.55, "BEEF-vdW": 2.55}, "one_density_is_within_0.05_eV_of_the_lowest_in_every_method": true, "energy_of_each_added_molecule_eV": {"from 2.55 to 3.40 per nm²": {"rev-vdW-DF2": -1.8, "r²SCAN+rVV10": -1.9, "optB88-vdW": -2.2, "BEEF-vdW": -1.4}, "from 3.40 to 5.10 per nm²": {"rev-vdW-DF2": -1.4, "r²SCAN+rVV10": -1.4, "optB88-vdW": -1.8, "BEEF-vdW": -1.0}}, "note": "An added molecule's energy is a small difference between two layers, which magnifies their errors several times."}, "structure_of_one_layer": {"molecules_per_nm²": 3.4, "cell_Å": [[-1.595, 8.712, 0.0], [-6.114, -3.485, 0.0], [0.0, 0.0, 42.0]], "atoms_Å": ["O -5.14 3.48 1.00 held", "Ru -0.80 4.36 2.23 held", "Ru -3.85 2.61 2.23 held", "O -4.94 1.02 2.23 held", "O -2.77 4.21 2.23 held", "O -5.14 3.48 3.46 held", "O -3.36 6.11 4.14", "Ru -5.13 3.50 5.40", "Ru -5.62 0.01 5.38", "O -3.16 3.64 5.37", "O -4.53 1.62 5.41", "O -3.37 6.10 6.64", "O -5.08 3.58 7.33", "Ru -3.32 6.16 8.59", "Ru -3.78 2.70 8.58", "O -4.88 1.11 8.43", "O -2.69 4.30 8.68", "O -5.09 3.53 9.83", "O -2.57 1.74 1.00 held", "Ru -4.34 -0.87 2.23 held", "Ru -1.28 0.87 2.23 held", "O -2.37 -0.73 2.23 held", "O -6.32 -1.02 2.23 held", "O -2.57 1.74 3.46 held", "O -0.79 4.37 4.15", "Ru -2.56 1.76 5.40", "Ru -3.04 -1.73 5.38", "O -0.59 1.89 5.37", "O -1.96 -0.13 5.41", "O -0.81 4.37 6.62", "O -2.52 1.82 7.33", "Ru -0.71 4.40 8.55", "Ru -1.26 0.92 8.58", "O -2.36 -0.68 8.56", "O -6.28 -0.98 8.54", "O -2.53 1.80 9.68", "O 0.00 -0.00 1.00 held", "Ru -3.37 6.10 2.23 held", "Ru -6.42 4.36 2.23 held", "O -1.39 6.24 2.23 held", "O -5.34 5.95 2.23 held", "O 0.00 -0.00 3.46 held", "O -4.33 -0.85 4.15", "Ru 0.01 0.01 5.40", "Ru -2.08 5.24 5.38", "O -5.73 5.38 5.36", "O -7.10 3.35 5.40", "O -4.32 -0.88 6.61", "O 0.03 0.04 7.33", "Ru -4.33 -0.79 8.54", "Ru -6.38 4.42 8.58", "O -1.33 6.28 8.57", "O -5.31 6.04 8.68", "O -0.01 0.02 9.92", "O -4.37 4.97 11.73", "C -3.66 6.00 11.69", "O -3.12 6.51 10.63", "C -3.42 6.73 13.00", "C -2.17 7.60 13.10", "C -2.02 8.19 14.51", "C -0.75 9.03 14.68", "C -0.66 9.67 16.06", "C 0.62 10.49 16.27", "C 0.71 11.13 17.66", "C 1.97 11.97 17.84", "H -4.32 7.36 13.15", "H -3.45 5.98 13.80", "H -1.27 7.00 12.84", "H -2.21 8.43 12.38", "H -2.02 7.37 15.26", "H -2.91 8.81 14.74", "H -0.73 9.81 13.90", "H 0.14 8.40 14.49", "H -1.54 10.32 16.23", "H -0.71 8.89 16.84", "H 1.50 9.85 16.11", "H 0.68 11.28 15.50", "H -0.19 11.76 17.82", "H 0.67 10.34 18.42", "H 2.02 12.78 17.09", "H 2.88 11.36 17.72", "H 2.01 12.44 18.84", "O -6.45 0.82 10.59", "C -5.41 0.29 11.13", "O -4.54 -0.48 10.58", "C -5.14 0.67 12.57", "C -3.87 1.53 12.67", "C -3.69 2.13 14.06", "C -2.42 2.98 14.18", "C -2.29 3.65 15.55", "C -1.04 4.50 15.72", "C -0.93 5.15 17.10", "C 0.33 6.00 17.27", "H -6.02 1.22 12.95", "H -5.02 -0.26 13.17", "H -2.99 0.93 12.38", "H -3.93 2.35 11.93", "H -3.67 1.33 14.82", "H -4.56 2.76 14.29", "H -2.42 3.75 13.38", "H -1.53 2.35 13.99", "H -3.19 4.28 15.73", "H -2.31 2.87 16.34", "H -0.14 3.88 15.54", "H -1.02 5.29 14.95", "H -1.83 5.78 17.28", "H -0.96 4.37 17.88", "H 0.38 6.80 16.51", "H 1.24 5.39 17.15", "H 0.37 6.48 18.27", "H -4.75 4.16 10.62", "H -0.48 -0.70 10.42"]}, "run_times": ["rev-vdW-DF2 relaxation of a molecule in VASP, with the learned potential PET-MAD-S choosing the steps, 2 runs (29 atoms): 282 to 550 s each on 32 vCPUs (AMD EPYC, Intel Xeon).", "single points of a molecule in VASP, in rev-vdW-DF2, optB88-vdW, BEEF-vdW (29 atoms): 417 s on 32 vCPUs (AMD EPYC).", "single points of a molecule in VASP, in r²SCAN+rVV10 (29 atoms): 352 s on 32 vCPUs (AMD EPYC).", "search over packings with the learned potential PET-MAD-S and D3, 12 runs (58 to 112 atoms): 402 to 1,992 s each on 32 vCPUs (AMD EPYC, Intel Xeon).", "rev-vdW-DF2 relaxation in VASP, with the learned potential PET-MAD-S choosing the steps, 14 runs (54 to 112 atoms): 1,926 to 4,976 s each on 32 vCPUs (AMD EPYC, Intel Xeon).", "rev-vdW-DF2 relaxation in VASP, with the learned potential PET-MAD-S choosing the steps, 4 runs (36 atoms): 1,691 to 2,635 s each on 16 vCPUs (AMD EPYC).", "single points in VASP, in rev-vdW-DF2, optB88-vdW, BEEF-vdW, 8 runs (54 to 112 atoms): 2,228 to 8,462 s each on 32 vCPUs (AMD EPYC, Intel Xeon).", "single points in VASP, in rev-vdW-DF2, optB88-vdW, BEEF-vdW, 2 runs (36 atoms): 4,511 to 7,640 s each on 16 vCPUs (AMD EPYC).", "single points in VASP, in r²SCAN+rVV10, 5 runs (36 to 112 atoms): 4,592 to 9,560 s each on 32 vCPUs (AMD EPYC).", "single points in VASP, in rev-vdW-DF2, with spin, 3 runs (65 to 112 atoms): 1,012 to 2,905 s each on 32 vCPUs (AMD EPYC, Intel Xeon).", "search over packings with the learned potential PET-MAD-S and D3, 6 runs (47 to 65 atoms): 166 to 803 s each on 16 vCPUs (AMD EPYC, Intel Xeon)."]}